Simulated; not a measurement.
{"material": "Im-3m W(110) on R-3m KTbS₂(0001)", "family": "metals on semiconductors and insulators", "design": {"substrate": "KTbS2", "film": "W", "fit": 1}, "method": "One abrupt interface between two stoichiometric slabs in vacuum, at 0 K, with the film strained to the substrate. Indices are on the axes of each space group's standard setting. Each crystal was relaxed beforehand in r²SCAN+rVV10 in VASP. The learned potential PET-MAD ranked its faces and endings, and with D3 chose the arrangement, and but for magnetic metals and some other magnets set the film's thinning and inner displacements and each slab's far face, which DFT holds as they are. r²SCAN+rVV10 in our DFT code (PAW, 480 eV, dipole correction) relaxed up to 6 Å on each side of the interface, and the same atoms of each slab alone, for up to three pairs of endings. The values are those of the pair with the highest work of separation less the cost of its two cuts, which is the potential's less what the bare slabs gain in DFT. Band edges are those of the unstrained bulk crystals in HSE06, plus any spin–orbit shift from r²SCAN in VASP, lined up by the atoms' potentials in each slab's middle, and followed to the interface along any field there.", "check_against_measurements": {"summary": "The barriers were compared with published measurements on 249 pairs, whatever face was measured and with a pair's two barriers related by its measured gap, and were 0.45 eV off for electrons and 0.53 for holes (root mean square), with the largest misses on wide gaps. Their differences between two substrates under one metal beat predicting none, though for electrons only narrowly without the gaps of over 5 eV, but those between two metals on one substrate didn't: they were 0.44 eV off against 0.38, though 70% of those measured at 0.2 eV or more had the right sign. The works were compared with those of 62 pairs, mostly from liquid drops on ceramics or glass and then raised by 28% (the median by which the solid metals' calculated surface energies exceed their liquids' measured surface tensions), and were 0.76 J/m² too high on average, most of all on nitrides, SiC and diamond, and their differences were worse than predicting none (1.04 against 0.54 J/m²). The dipole is unchecked. Where two metals' barriers were calculated to differ by 0.65 eV or more, the measured difference was typically a third of that, so a ranking of metals is the calculation's, and may not hold in real contacts. The 25 electron barriers that were calculated at 0.6 eV or less, with 1.5 eV or more for holes, were 0.5 eV too low on average. About a fifth of the library was added after this comparison: most of its magnets, ordered alloys and semimetals, every crystal of over 24 atoms, and those with Pr, Nd or a noble gas. Eleven electron barriers with those metals, seven of them Cr's, were then 0.77 eV off, or 0.43 without Cr on BN, which was 2.2 eV too low. Three more were stopped unfinished.", "properties": {"electron barrier": {"bar": "missed, with an error in a change of substrate of 0.63 eV, against a bar of 0.40 and 1.31 for predicting no change", "least_change_taken_as_resolved": "0.65 eV"}, "hole barrier": {"bar": "missed, with an error in a change of substrate of 0.80 eV, against a bar of 0.40 and 1.71 for predicting no change", "least_change_taken_as_resolved": "0.8 eV"}}, "failed": {"a barrier's change between two metals on one substrate": "an error of 0.44 eV, against a bar of 0.40 and 0.38 for predicting no change", "work of separation": "an error in a change of 1.04 J/m², against a bar of 0.45 and 0.54 for predicting no change"}}, "warnings": ["The 4f electrons of Tb are held in the core, as for a trivalent atom, by pslibrary's PAW files with an added f projector that was set by agreement with VASP.", "Nothing tests how far the two crystals would react in time, or whether this interface could be grown. Other faces, endings or oxygen contents can give very different values."], "caution": "Some of these results are doubtful; see the notes after them.", "substrate": {"formula": "KTbS2", "space_group": "R-3m", "lattice_lengths_A": [4.038, 4.038, 21.829], "face": "(0001)", "cells_in_the_ending": 2, "outer_planes_before_relaxing": "K, S₂ at 2.1 Å", "on_the_relaxed_bare_face": "each element's outermost atom lies at a depth of 0.0 Å for K, 1.8 Å for S and 3.3 Å for Tb", "hse06_gap_eV": 3.14, "r2scan_rvv10_gap_without_spin_orbit_coupling_eV": 2.6, "spin_orbit_coupling_included": true, "bare_ionisation_energy_eV": 2.39, "bare_electron_affinity_eV": -0.75}, "film": {"formula": "W", "space_group": "Im-3m", "lattice_lengths_A": [3.159, 3.159, 3.159], "face": "(110)", "cells_in_the_ending": 1, "outer_planes_before_relaxing": "W, W at 2.2 Å", "note": "The lattice lengths are the unstrained crystal's, and the bare levels the strained film's.", "bare_work_function_eV": 4.99}, "fit": "8 cells of W(110) on 4 of KTbS₂(0001), with [3-31] along [1-100], in 56.5 Å² and 96 atoms; the film is strained by +2.8% and −2.6% in the plane and +0.1% along its normal", "values": {"electron_barrier_eV": 2.89, "hole_barrier_eV": 0.26, "work_of_separation_J_per_m2": 0.37, "shortest_distance_across_A": 3.67, "interface_dipole_eV": 2.86}, "standard_errors": {"electron_barrier_eV": 0.2, "hole_barrier_eV": 0.2, "interface_dipole_eV": 0.2}, "definitions": {"electron_barrier_eV": "The substrate's conduction edge less the Fermi level.", "hole_barrier_eV": "The Fermi level less the substrate's valence edge.", "work_of_separation_J_per_m2": "The energy to part the interface into two relaxed slabs, with the film still strained.", "shortest_distance_across_A": "The shortest distance between an atom of the substrate and one of the film.", "interface_dipole_eV": "How far joining raises the film's levels against the substrate's, from where a common vacuum level puts them.", "standard_errors": "Rough allowances for tied endings, a field in a slab, charge in r²SCAN's bands or a semimetal's gap on the k-mesh. They aren't statistical, and leave out the method's own error."}, "search": ["the learned potential PET-MAD, with D3's dispersion, relaxed 32 placings, and has a work of separation of 0.48 J/m² for this one", "KTbS₂(0001) is made neutral by a partly filled outer plane, and ends, before relaxing and in 2 cells of its face, in K, S₂ at 2.1 Å", "the potential has no spin, and was given Y in place of Tb"], "other_endings": [], "bonding": "shortest distance across 3.67 Å (W–K, the film's atom first); contacts within 1.17 times their covalent radii and 0.7 Å of both atoms' shortest: W–K 10.6 per nm² at 3.67–4.13 Å", "structure": {"cell_A": [[-6.057, -3.497, 0.0], [4.038, -6.994, 0.0], [0.0, 0.0, 50.4]], "symbols": "K S S Tb Tb S S K K S S Tb Tb S S K K S S Tb Tb S S K K S S Tb Tb S S K K S S Tb Tb S S K K S S Tb Tb S S K W W W W W W W W W W W W W W W W W W W W W W W W W W W W W W W W W W W W W W W W W W W W W W W W", "substrate_atoms": 48, "positions_from_the_learned_potential_A": [[-2.05, -3.51, 7.35], [-4.03, -4.66, 9.22], [-0.01, -4.67, 9.18], [0.02, -2.32, 10.66], [-2.04, -5.84, 10.71], [-2.0, -3.49, 12.16], [2.0, -3.51, 12.17], [0.0, -4.66, 14.3], [-4.04, -4.66, 14.3], [-2.02, -5.83, 16.44], [0.0, -2.33, 16.44], [-4.04, -6.99, 17.93], [-2.02, -3.5, 17.93], [-0.0, -4.66, 19.42], [-4.04, -4.66, 19.42], [0.0, -2.33, 21.57], [-2.02, -5.83, 21.57], [-2.04, -3.5, 23.62], [-4.02, -6.98, 23.63], [-4.06, -4.68, 25.2], [0.01, -4.66, 25.14], [-0.01, -2.34, 26.58], [-2.01, -5.82, 26.61], [-2.01, -3.49, 28.6], [-0.03, -7.01, 7.35], [-2.01, -8.15, 9.22], [2.01, -8.17, 9.18], [2.03, -5.82, 10.66], [-0.02, -9.34, 10.71], [0.02, -6.98, 12.16], [4.02, -7.0, 12.17], [2.02, -8.16, 14.3], [-2.02, -8.16, 14.3], [0.0, -9.33, 16.44], [2.02, -5.83, 16.44], [-2.02, -10.49, 17.93], [0.0, -6.99, 17.93], [2.02, -8.16, 19.42], [-2.02, -8.16, 19.42], [2.02, -5.83, 21.57], [0.0, -9.33, 21.57], [-0.02, -7.0, 23.63], [-2.0, -10.48, 23.63], [-2.04, -8.17, 25.2], [-2.0, -1.16, 25.15], [2.01, -5.83, 26.58], [0.01, -9.31, 26.61], [0.02, -6.97, 28.6], [0.33, -1.31, 43.05], [-2.07, -10.27, 40.9], [0.33, -1.31, 38.67], [-2.07, -10.27, 36.44], [0.33, -1.31, 34.2], [-2.07, -10.28, 32.05], [-1.44, -3.5, 43.05], [-1.81, -1.97, 40.9], [-1.44, -3.5, 38.67], [-1.82, -1.97, 36.44], [-1.44, -3.5, 34.2], [-1.82, -1.97, 32.05], [-3.21, -5.69, 43.05], [-3.58, -4.15, 40.9], [-3.2, -5.68, 38.67], [-3.58, -4.15, 36.44], [-3.2, -5.69, 34.2], [-3.58, -4.16, 32.05], [1.08, -4.37, 43.05], [0.71, -2.84, 40.9], [1.09, -4.37, 38.67], [0.71, -2.84, 36.44], [1.09, -4.37, 34.2], [0.71, -2.85, 32.04], [-0.68, -6.56, 43.05], [-1.06, -5.03, 40.9], [-0.68, -6.56, 38.67], [-1.06, -5.03, 36.44], [-0.68, -6.56, 34.21], [-1.06, -5.04, 32.04], [-2.45, -8.75, 43.05], [-2.82, -7.21, 40.9], [-2.45, -8.74, 38.67], [-2.82, -7.21, 36.44], [-2.45, -8.74, 34.2], [-2.82, -7.22, 32.04], [1.84, -7.43, 43.05], [1.47, -5.9, 40.9], [1.84, -7.43, 38.67], [1.47, -5.9, 36.44], [1.85, -7.43, 34.21], [1.46, -5.91, 32.05], [-3.96, -2.63, 43.05], [-0.3, -8.09, 40.9], [-3.96, -2.62, 38.67], [-0.3, -8.09, 36.44], [-3.96, -2.62, 34.21], [-0.3, -8.1, 32.05]], "relaxed_positions_A": [[-2.05, -3.51, 7.35], [-4.03, -4.66, 9.22], [-0.01, -4.67, 9.18], [0.02, -2.32, 10.66], [-2.04, -5.84, 10.71], [-2.0, -3.49, 12.16], [2.0, -3.51, 12.17], [0.0, -4.66, 14.3], [-4.04, -4.66, 14.3], [-2.02, -5.83, 16.44], [0.0, -2.33, 16.44], [-4.04, -6.99, 17.93], [-2.02, -3.5, 17.93], [0.0, -4.66, 19.42], [-4.04, -4.66, 19.42], [0.0, -2.33, 21.57], [-2.02, -5.83, 21.57], [-2.03, -3.5, 23.68], [-4.03, -6.99, 23.69], [-4.06, -4.67, 25.22], [0.01, -4.66, 25.17], [-0.01, -2.34, 26.63], [-2.01, -5.82, 26.65], [-2.01, -3.49, 28.6], [-0.03, -7.01, 7.35], [-2.01, -8.15, 9.22], [2.01, -8.17, 9.18], [2.03, -5.82, 10.66], [-0.02, -9.34, 10.71], [0.02, -6.98, 12.16], [4.02, -7.0, 12.17], [2.02, -8.16, 14.3], [-2.02, -8.16, 14.3], [0.0, -9.33, 16.44], [2.02, -5.83, 16.44], [-2.02, -10.49, 17.93], [0.0, -6.99, 17.93], [2.02, -8.16, 19.42], [-2.02, -8.16, 19.42], [2.02, -5.83, 21.57], [0.0, -9.33, 21.57], [-0.01, -7.0, 23.68], [-2.01, -10.48, 23.69], [-2.04, -8.17, 25.22], [-2.01, -1.16, 25.17], [2.01, -5.84, 26.63], [0.01, -9.32, 26.65], [0.01, -6.99, 28.6], [0.33, -1.32, 43.08], [-2.07, -10.28, 40.93], [0.33, -1.31, 38.71], [-2.07, -10.28, 36.47], [0.33, -1.31, 34.23], [-2.07, -10.27, 32.05], [-1.44, -3.5, 43.08], [-1.81, -1.97, 40.93], [-1.44, -3.5, 38.71], [-1.81, -1.97, 36.47], [-1.43, -3.5, 34.24], [-1.82, -1.97, 32.08], [-3.2, -5.69, 43.08], [-3.58, -4.16, 40.93], [-3.2, -5.69, 38.71], [-3.58, -4.15, 36.47], [-3.2, -5.69, 34.23], [-3.58, -4.15, 32.07], [1.09, -4.38, 43.08], [0.71, -2.85, 40.93], [1.09, -4.37, 38.71], [0.71, -2.84, 36.47], [1.09, -4.37, 34.23], [0.71, -2.85, 32.06], [-0.68, -6.56, 43.08], [-1.06, -5.03, 40.93], [-0.68, -6.56, 38.71], [-1.06, -5.03, 36.47], [-0.68, -6.56, 34.24], [-1.06, -5.03, 32.08], [-2.45, -8.75, 43.08], [-2.82, -7.22, 40.93], [-2.45, -8.75, 38.71], [-2.82, -7.21, 36.47], [-2.45, -8.75, 34.23], [-2.82, -7.21, 32.06], [1.84, -7.44, 43.08], [1.47, -5.91, 40.93], [1.85, -7.43, 38.71], [1.47, -5.9, 36.47], [1.85, -7.43, 34.23], [1.47, -5.9, 32.07], [-3.96, -2.63, 43.08], [-0.3, -8.09, 40.93], [-3.96, -2.63, 38.71], [-0.3, -8.09, 36.47], [-3.96, -2.63, 34.24], [-0.3, -8.09, 32.08]], "largest_force_eV_per_A": 0.012}, "notes_on_the_results": {"known_limit": "Against measurements of liquid metals on crystals with a gap, this method's works of separation did worse than predicting no change. They are those of ideal, clean faces, and can be many times the measured ones, above all on diamond, SiC and nitrides. Where our DFT code holds a lanthanide's 4f shell in the core, it uses pslibrary's PAW files with an added f projector. That projector was set by agreement with VASP, so a repeat in VASP isn't wholly independent. ", "warnings": ["KTbS₂'s bare levels, and so the dipole, are those of its partly filled plane, and may be far from a real surface's. So may the line-up, where the crystals hardly bond.", "The Fermi level has reached r²SCAN's own valence band, whose carriers hold it back, so the barriers are less sure. The edges are read just behind the relaxed atoms."]}, "run_times": ["structure search with the learned potential PET-MAD and D3 (96 atoms): 64 s on 16 vCPUs (AMD EPYC).", "r²SCAN+rVV10 potentials and edges of a bulk crystal in our DFT code (4 atoms): 4 s on 16 vCPUs (AMD EPYC).", "HSE06 band edges of a bulk crystal in our DFT code (4 atoms): 38 s on 16 vCPUs (Intel Xeon).", "r²SCAN+rVV10 relaxation of a slab in our DFT code, 3 runs (48 to 96 atoms): 33 to 349 s each on 16 vCPUs (Intel Xeon).", "r²SCAN+rVV10 single point of a slab in our DFT code, 3 runs (48 to 96 atoms): 87 to 443 s each on 16 vCPUs (Intel Xeon)."]}